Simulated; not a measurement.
{"formula": "Sc9Mg5Ni4", "space_group": "P4/mmm", "property": "Bader charges", "method": {"name": "r²SCAN, with Bader's analysis of an all-electron density by linearised augmented plane waves (LAPW), on the structure that was relaxed by PAW", "program": "The DFT code, after a first analysis in the DFT code", "known_error": "LAPW is used since a first analysis by PAW showed a very flat density between the atoms. There a small change of the density can create, remove or multiply the electrons outside the atoms, and the DFT code warns that even a small error or strain can change an atom's charge by over 1 e. We give no figure for LAPW's own error, and these values are for one functional, one volume and one k-mesh, and for its default basis. A larger basis can still change or remove a faint maximum."}, "notes": ["Sites are numbered by element in the order of the structure's list, and are given only where an element's atoms differ by 0.05 e or more.", "A Bader charge is not an oxidation state: in a salt it's usually smaller, and in an alloy it also counts how the atoms share the space.", "Our own script averages the atoms' charges, and gives any maximum of the density on a bond between two like atoms of a non-metal or metalloid to those atoms.", "Electrons between the atoms, as in an electride, count as an atom's unless the density has a maximum there."], "structure": {"cell": {"a": 10.369, "c": 3.372}, "sites": [["Sc", "1a", 0, 0, 0], ["Sc", "4k", 0.3202, 0.3202, 0.5], ["Sc", "4m", 0.2678, 0, 0.5], ["Mg", "1c", 0.5, 0.5, 0], ["Mg", "4n", 0.1442, 0.5, 0], ["Ni", "4j", 0.19, 0.19, 0]], "relaxed_in": "r²SCAN", "starting_structure": "a guess, made by putting other elements into another crystal's structure, and relaxing or resizing it with learned potentials"}, "values": {"mean_charges_e": {"Sc": 1.25, "Mg": 0.06, "Ni": -2.8}, "charges_of_unlike_sites_e": {"Sc1": 1.14, "Sc2": 1.13, "Sc3": 1.39, "Mg1": -0.81, "Mg2": 0.28}, "mean_basin_volumes_Å3": {"Sc": 14.4, "Mg": 20.4, "Ni": 32.0}, "electrons_outside_the_atoms_per_formula_unit": 0.31}, "ground_state": {"method": "r²SCAN", "program": "dft", "energy_above_hull_meV_per_atom": 0, "magnetic_order": "none"}, "notes_on_the_results": {"notes": ["The density has maxima away from the nuclei, whose 0.31 electrons per formula unit belong to no atom.", "Those maxima are faint: on the way to a nearby nucleus the density falls by at most 0.084%. The charges of a formula unit's atoms add up to the electrons outside the atoms, and so depend on them too.", "No other run in this record confirms LAPW's figures."]}, "run_times": {"this_property": ["r²SCAN single point with Bader charges (18 atoms, 256 k-points): 22 s on 16 vCPUs (AMD EPYC).", "r²SCAN all-electron LAPW single point with Bader charges (18 atoms, 256 k-points): 12 min on 4 vCPUs (Intel Xeon).", "Together these used 54 vCPU-minutes."]}}